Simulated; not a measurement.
{"series": "Clusters of 3 Pt atoms", "what_changes": "the substrate", "about": "These values are gathered from the members' own records, and the series may have further members that aren't given here. A pair of members is compared in the methods that have both. The methods disagree on it if two put it in opposite orders, each by more than any stated margin, and it's otherwise too close to tell if one is within that margin. Signs are counted likewise. A percentage is null where the mean size is within the margin. Agreement between methods doesn't show that they're right.", "quantities": [{"quantity": "binding per atom, against lone adatoms, in eV"}, {"quantity": "energy per atom over the bulk metal, in eV"}, {"quantity": "heaped less flat, for the whole cluster (positive if flat is lower), in eV", "methods_and_checks": ["Slab DFT in our DFT code, on the lowest flat and heaped clusters that a search with learned potentials and DFT found. Each semilocal method relaxed those, and any hybrid's or VASP's values are single points. A positive binding is a gain. One that breaks or much stretches a bond of the slab counts as reacted, and is used only where no other was found, or where most clusters react. A cluster is heaped if an atom sits on top of others, or stands over 1.2 Å above one and clearly further from the slab, so an upright one counts. Any other is called flat, and can be tilted, puckered or even three-dimensional. Either may be a saddle. This method missed our own marks against measurements. In r²SCAN+rVV10, dimers' binding on metals had a median error of 47% (0.09 eV; always guessing the measured median gives 34%), too strong in 6 of 14, with the right sign in 10 of 11 changes over 0.1 eV. Lone atoms' binding, nearly all on metals, had a median error of 26% (0.53 eV; always guessing the measured median gives 15%), too strong in 21 of 26, with the right sign in 48 of 62 changes over 0.1 eV. Whether the flat cluster of six is the lower gave the observed wetting in 50 of 59 pairs, and wrongly said 'wets' in 9 and 'does not wet' in 0, while guessing that metals alone are wetted gets 50. No nitride, silica or passivated face was among these. The search can miss a form's lowest cluster, and the slab, its mesh or a sheet's cell can be too small. A search of twice the effort from another seed, on 25 random pairs whose surface mostly stays intact, ended over 0.1 eV lower for 8 of 129 structures and as much higher for 1 (by at most 1.2 eV, or 11% of that one's binding against free atoms). It found 6 forms that the first hadn't, and missed 3. With a denser mesh (and a metal one layer thicker) or a wider sheet, the binding per atom of 12 clusters of four against free atoms moved by at most 0.09 eV (2%). Heaped less flat moved by at most 0.11 eV (10% of its mean size), but for one case whose new search missed the lowest heap, by 2.0 eV."], "members": [{"member": "Ag(111)", "note": "Its own record lists doubts.", "r²SCAN+rVV10": 1.38, "RPBE": 0.96, "PBEsol": 1.26}, {"member": "Al(111)", "note": "Its own record lists doubts.", "r²SCAN+rVV10": 2.75, "RPBE": 2.41, "PBEsol": 2.82}, {"member": "Co(0001)", "RPBE": 1.64}, {"member": "Cu(100)", "note": "Its own record lists doubts.", "r²SCAN+rVV10": 2.27, "RPBE": 1.73, "PBEsol": 2.15}, {"member": "Cu(111)", "note": "Its own record lists doubts.", "r²SCAN+rVV10": 1.93, "RPBE": 1.47, "PBEsol": 1.83}, {"member": "Ir(111)", "note": "Its own record lists doubts.", "r²SCAN+rVV10": 1.6, "RPBE": 1.21, "PBEsol": 1.61}, {"member": "Pt(111)", "note": "Its own record lists doubts.", "r²SCAN+rVV10": 1.31, "RPBE": 0.87, "PBEsol": 1.18}, {"member": "Rh(111)", "note": "Its own record lists doubts.", "PBEsol": 1.64, "r²SCAN+rVV10": 1.72, "RPBE": 1.28}, {"member": "Ru(0001)", "note": "Its own record lists doubts.", "r²SCAN+rVV10": 2.0, "RPBE": 1.57, "PBEsol": 1.96}, {"member": "Ru(0001), with a quarter layer of O in hcp hollows (2×2)", "note": "Its own record lists doubts.", "r²SCAN+rVV10": 1.39, "RPBE": 0.86, "PBEsol": 1.39}, {"member": "TiN(111), with a full layer of NH in the places of the next N", "note": "A reacted structure lies 1.7 eV lower in r²SCAN+rVV10. Its own record lists doubts.", "r²SCAN+rVV10": -0.93, "RPBE": -0.69, "PBEsol": -1.06}, {"member": "W(110)", "note": "Its own record lists doubts.", "r²SCAN+rVV10": 2.76, "RPBE": 2.28, "PBEsol": 2.66}, {"member": "W(110), with half a layer of O in threefold hollows (2×1)", "note": "A reacted structure lies 1.1 eV lower in r²SCAN+rVV10. Its own record lists doubts.", "r²SCAN+rVV10": 2.11, "RPBE": 1.65, "PBEsol": 1.99}, {"member": "a free monolayer of MoS₂, with one top S in 16 missing", "note": "Its own record lists doubts.", "r²SCAN+rVV10": 0.78, "PBEsol": 1.1, "rev-vdW-DF2": 0.53}, {"member": "bare AlN(10-10)", "note": "Its own record lists doubts.", "r²SCAN+rVV10": 0.86, "PBEsol": 0.83, "rev-vdW-DF2": 0.84}, {"member": "bare GaN(10-10)", "note": "Its own record lists doubts.", "r²SCAN+rVV10": 0.75, "PBEsol": 0.69, "rev-vdW-DF2": 0.71}, {"member": "bare MgO(100)", "note": "Its own record lists doubts.", "r²SCAN+rVV10": -0.89, "PBEsol": -0.88, "rev-vdW-DF2": -0.89}, {"member": "bare NiAl(110)", "r²SCAN+rVV10": 2.14, "RPBE": 1.62}, {"member": "bare RuAl(110)", "note": "Its own record lists doubts.", "PBEsol": 1.89, "r²SCAN+rVV10": 1.99, "RPBE": 1.51}, {"member": "bare RuO₂(110)", "note": "Its own record lists doubts.", "PBEsol": 0.33, "r²SCAN+rVV10": 0.5, "RPBE": 0.02}, {"member": "bare TaC(100)", "note": "Its own record lists doubts.", "r²SCAN+rVV10": 0.52, "RPBE": 0.11, "PBEsol": 0.63}, {"member": "bare TiC(100)", "note": "Its own record lists doubts.", "r²SCAN+rVV10": 1.13, "RPBE": 0.69, "PBEsol": 1.1}, {"member": "bare TiN(100)", "note": "Its own record lists doubts.", "r²SCAN+rVV10": 0.1, "RPBE": -0.02, "PBEsol": -0.48}, {"member": "bare WC(0001), ending in W", "note": "Its own record lists doubts.", "r²SCAN+rVV10": 2.64, "RPBE": 2.17, "PBEsol": 2.55}, {"member": "bare ZrN(100)", "note": "Its own record lists doubts.", "r²SCAN+rVV10": 0.44, "RPBE": 0.35, "PBEsol": -0.29}, {"member": "bare cubic TaN(100), distorted", "note": "In r²SCAN+rVV10 its lone adatom is another, from a wider search. Its own record lists doubts.", "PBEsol": 0.89, "r²SCAN+rVV10": 1.26, "RPBE": 1.27}, {"member": "bare monoclinic HfO₂(-111)", "note": "Its own record lists doubts.", "r²SCAN+rVV10": -0.43, "PBEsol": -0.61, "rev-vdW-DF2": -0.43}, {"member": "bare rutile TiO₂(110)", "note": "Its own record lists doubts.", "r²SCAN+rVV10": -0.07, "PBEsol": -0.13, "rev-vdW-DF2": -0.13}, {"member": "bare wurtzite ZnO(10-10)", "note": "Its flat form's atoms differ in height by 0.9 Å, so that form isn't a level layer. Its own record lists doubts.", "r²SCAN+rVV10": 0.58, "PBEsol": 0.62, "rev-vdW-DF2": 0.53}, {"member": "bare α-Al₂O₃(0001)", "note": "Its flat form's atoms differ in height by 1.5 Å, so that form isn't a level layer. Its own record lists doubts.", "r²SCAN+rVV10": 0.42, "PBEsol": 0.29, "rev-vdW-DF2": 0.21}, {"member": "bare β-Mo₂N(001)", "note": "Its flat form's atoms differ in height by 1.0 Å, so that form isn't a level layer. A reacted structure lies 0.6 eV lower in PBEsol. Its own record lists doubts.", "PBEsol": 1.92, "r²SCAN+rVV10": 1.92, "RPBE": 1.63}, {"member": "graphene", "note": "Its own record lists doubts.", "r²SCAN+rVV10": -1.26, "PBEsol": -1.14, "rev-vdW-DF2": -1.09}, {"member": "hydroxylated monoclinic HfO₂(-111), with 2.3 terminal OH and 2.3 bridging OH per nm²", "note": "Its own record lists doubts.", "r²SCAN+rVV10": -0.16, "PBEsol": -0.12, "rev-vdW-DF2": -0.28}, {"member": "monolayer 1T-PtSe₂", "note": "Its own record lists doubts.", "r²SCAN+rVV10": 0.19, "PBEsol": 0.38, "rev-vdW-DF2": 0.15}, {"member": "monolayer MoSe₂", "note": "Its own record lists doubts.", "r²SCAN+rVV10": -0.57, "PBEsol": -0.86, "rev-vdW-DF2": -0.71}, {"member": "monolayer MoS₂", "note": "Its own record lists doubts.", "r²SCAN+rVV10": -0.45, "PBEsol": 0.11, "rev-vdW-DF2": -0.5}, {"member": "monolayer MoTe₂", "note": "Its own record lists doubts.", "r²SCAN+rVV10": 0.05, "PBEsol": 0.2, "rev-vdW-DF2": 0.01}, {"member": "monolayer WSe₂", "note": "Its own record lists doubts.", "r²SCAN+rVV10": -0.69, "PBEsol": -0.69, "rev-vdW-DF2": -0.75}, {"member": "monolayer WS₂", "note": "Its own record lists doubts.", "r²SCAN+rVV10": -0.67, "PBEsol": -0.71, "rev-vdW-DF2": -0.76}, {"member": "monolayer h-BN", "note": "Its own record lists doubts.", "r²SCAN+rVV10": -1.63, "PBEsol": -1.71, "rev-vdW-DF2": -1.59}, {"member": "β-Si₃N₄(10-10) with 4.5 NH₂ and 4.5 NH per nm²", "note": "Its own record lists doubts.", "r²SCAN+rVV10": 0.22, "PBEsol": 0.38, "rev-vdW-DF2": 0.29}, {"member": "θ-TaN(0001), with a full layer of NH in the places of the next N", "note": "A reacted structure lies 1.9 eV lower in PBEsol. Its own record lists doubts.", "PBEsol": -1.3, "r²SCAN+rVV10": -1.34, "RPBE": -0.85}], "agreement": {"margin": 0.05, "PBEsol against r²SCAN+rVV10": {"on_each_member's_sign": {"agree": 36, "disagree": 3, "too_close_to_tell": 1}, "on_each_pair's_order": {"agree": 738, "disagree": 18, "too_close_to_tell": 24}, "mean_difference": -0.0515, "mean_absolute_difference_as_percent_of_the_mean_size": 12.8, "mean_absolute_difference_in_changes_between_members_as_percent_of_their_mean_size": 15.3}, "RPBE against r²SCAN+rVV10": {"on_each_member's_sign": {"agree": 21, "disagree": 0, "too_close_to_tell": 2}, "on_each_pair's_order": {"agree": 232, "disagree": 7, "too_close_to_tell": 14}, "mean_difference": -0.326, "mean_absolute_difference_as_percent_of_the_mean_size": 24.8, "mean_absolute_difference_in_changes_between_members_as_percent_of_their_mean_size": 21.0}, "rev-vdW-DF2 against r²SCAN+rVV10": {"on_each_member's_sign": {"agree": 17, "disagree": 0, "too_close_to_tell": 1}, "on_each_pair's_order": {"agree": 145, "disagree": 1, "too_close_to_tell": 7}, "mean_difference": -0.0494, "mean_absolute_difference_as_percent_of_the_mean_size": 13.6, "mean_absolute_difference_in_changes_between_members_as_percent_of_their_mean_size": 12.7}}}]}